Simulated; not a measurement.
{"material": "P-4m2 CdZnTe₂(001) [zincblende (100)] on P-43n Ag₃PO₄(100)", "family": "junctions of semiconductors and insulators", "design": {"substrate": "Ag3PO4", "film": "CdZnTe2", "fit": 1}, "method": "One abrupt interface between two stoichiometric slabs in vacuum, at 0 K, with the film strained to the substrate. Indices are on the axes of each space group's standard setting. Each crystal was relaxed beforehand in r²SCAN+rVV10 in VASP. The learned potential PET-MAD ranked its faces and endings, and with D3 chose the arrangement, and but for magnetic metals and some other magnets set the film's thinning and inner displacements and each slab's far face, which DFT holds as they are. r²SCAN+rVV10 in our DFT code (PAW, 480 eV, dipole correction) relaxed up to 6 Å on each side of the interface, and the same atoms of each slab alone, for up to three pairs of endings. The values are those of the pair with the highest work of separation less the cost of its two cuts, which is the potential's less what the bare slabs gain in DFT. A further search with PET-MAD and D3 then tried CdZnTe₂(001) with endings that keep alternate atoms of a plane, as on a chessboard. Its best pair of endings was relaxed in the same way, with its next if that was within 0.5 J/m², unless the potential put them over 1.5 J/m² behind the first search's best. They're ranked against single points of the first search's leading pair on that build, whose relaxed bare substrate they use where they share it. In that ranking the cuts' costs are from the bare slabs' DFT energies. Any lead of under 0.4 J/m² then counts as a tie, as does one against a further pair that rests on the cost of a slab whose two faces are unlike. Band edges are those of the unstrained bulk crystals in HSE06, plus any spin–orbit shift, lined up by the atoms' potentials in each slab's middle, and followed to the interface along any field there. The spin–orbit shifts of Ag₃PO₄ and CdZnTe₂ are from r²SCAN in VASP.", "check_against_measurements": {"summary": "The valence offsets were compared with published measurements on 103 pairs, whatever face was measured, and the conduction offsets on 40, many of them derived from measured gaps. They were 0.91 and 0.93 eV off (root mean square). Half of the valence offsets were within 0.38 eV, but 19 missed by over 1 eV, and the worst by 3.9 eV. Sorted afterwards, those with a face that is said to be made neutral by a partly filled plane, or with a warning of a field, did no better than predicting no change, and those with a gap of over 6 eV were about 1.2 eV off. The work and the dipole are unchecked. About a fifth of the library was added after this comparison: most of its magnets, ordered alloys and semimetals, every crystal of over 24 atoms, and those with Pr, Nd or a noble gas.", "properties": {"valence offset": {"bar": "missed, with a mean error in a change of 0.92 eV, against a bar of 0.35 and 1.76 for predicting no change", "least_change_taken_as_resolved": "0.95 eV"}, "conduction offset": {"bar": "missed, with a mean error in a change of 0.70 eV, against a bar of 0.35 and 1.42 for predicting no change", "least_change_taken_as_resolved": "0.95 eV"}}}, "warnings": ["Under this face, CdZnTe₂'s ordered cell has planes with unlike shares of Cd and Zn, where a random alloy's are alike. So its bare levels and the values belong to this ordering and ending, and needn't be the alloy's.", "CdZnTe₂ is a small ordered cell, which stands for a crystal whose mixed atoms are usually disordered. Its gap and band edges may differ from a random one's by a few tenths of an eV.", "Nothing tests how far the two crystals would react in time, or whether this interface could be grown. Other faces, endings or oxygen contents can give very different values."], "caution": "Some of these results are doubtful; see the notes after them.", "substrate": {"formula": "Ag3PO4", "space_group": "P-43n", "lattice_lengths_A": [5.982, 5.982, 5.982], "face": "(100)", "cells_in_the_ending": 2, "outer_planes_before_relaxing": "Ag, O₄ at 0.6 Å, Ag₄P₂ at 1.5 Å, O₄ at 2.4 Å", "on_the_relaxed_bare_face": "each element's outermost atom lies at a depth of 0.0 Å for Ag, 0.2 Å for O and 1.0 Å for P", "hse06_gap_eV": 1.77, "r2scan_rvv10_gap_without_spin_orbit_coupling_eV": 0.56, "spin_orbit_coupling_included": true, "bare_ionisation_energy_eV": 6.75, "bare_electron_affinity_eV": 4.98}, "film": {"formula": "CdZnTe2", "space_group": "P-4m2", "lattice_lengths_A": [4.431, 4.431, 6.381], "face": "(001)", "cells_in_the_ending": 2, "outer_planes_before_relaxing": "Zn, Te₂ at 1.5 Å", "on_the_relaxed_bare_face": "each element's outermost atom lies at a depth of 0.0 Å for Zn, 0.0 Å for Te and 1.9 Å for Cd", "note": "The lattice lengths are the unstrained crystal's, and the bare levels the strained film's.", "hse06_gap_eV": 1.53, "r2scan_rvv10_gap_without_spin_orbit_coupling_eV": 1.36, "spin_orbit_coupling_included": true, "bare_ionisation_energy_eV": 5.08, "bare_electron_affinity_eV": 3.55}, "fit": "4 cells of CdZnTe₂(001) on 2 of Ag₃PO₄(100), with [100] along [011], in 71.6 Å² and 192 atoms; the film is strained by −4.5% and −4.5% in the plane and +5.3% along its normal", "values": {"valence_offset_eV": 1.01, "conduction_offset_eV": 0.77, "work_of_separation_J_per_m2": 1.06, "shortest_distance_across_A": 2.05, "interface_dipole_eV": -0.66, "alignment": "staggered (type II), with the lower conduction edge in Ag₃PO₄ and the higher valence edge in CdZnTe₂"}, "standard_errors": {"work_of_separation_J_per_m2": 0.06, "valence_offset_eV": 0.08, "conduction_offset_eV": 0.08, "interface_dipole_eV": 0.64, "shortest_distance_across_A": 0.07}, "definitions": {"valence_offset_eV": "The film's valence edge less the substrate's.", "conduction_offset_eV": "The film's conduction edge less the substrate's.", "work_of_separation_J_per_m2": "The energy to part the interface into two relaxed slabs, with the film still strained.", "shortest_distance_across_A": "The shortest distance between an atom of the substrate and one of the film.", "interface_dipole_eV": "How far joining raises the film's levels against the substrate's, from where a common vacuum level puts them.", "standard_errors": "Rough allowances for tied endings, a field in a slab, charge in r²SCAN's bands or a semimetal's gap on the k-mesh. They aren't statistical, and leave out the method's own error."}, "search": ["the learned potential PET-MAD, with D3's dispersion, relaxed 32 placings in its first search and 48 more in its further one, and has a work of separation of 1.02 J/m² for the reported placing", "Ag₃PO₄(100) is made neutral by a partly filled outer plane, and ends, before relaxing and in 2 cells of its face, in Ag, O₄ at 0.6 Å, Ag₄P₂ at 1.5 Å, O₄ at 2.4 Å", "CdZnTe₂(001) is made neutral by a partly filled outer plane, and ends, before relaxing and in 2 cells of its face, in Zn, Te₂ at 1.5 Å", "CdZnTe₂'s indices are on its ordered cell's axes, and its (001) is the (100) face of its parent zincblende"], "other_endings": null, "bonding": "shortest distance across 2.05 Å (Zn–O, the film's atom first); contacts within 1.17 times their covalent radii and 0.7 Å of both atoms' shortest: Zn–O 5.6 per nm² at 2.05–2.17 Å, Zn–P 2.8 per nm² at 2.64–2.65 Å, Te–Ag 8.4 per nm² at 2.80–3.06 Å", "structure": {"cell_A": [[5.982, 5.982, 0.0], [-5.982, 5.982, 0.0], [0.0, 0.0, 64.0]], "symbols": "Ag O O O O Ag Ag P Ag Ag P O O O O Ag Ag O O O O Ag Ag P Ag Ag P O O O O Ag Ag O O O O Ag Ag P Ag Ag P O O O O Ag Ag O O O O Ag Ag P Ag Ag P O O O O Ag Ag O O O O Ag Ag P Ag Ag P O O O O Ag Ag O O O O Ag Ag P Ag Ag P O O O O Ag Ag O O O O Ag Ag P Ag Ag P O O O O Ag Ag O O O O Ag Ag P Ag Ag P O O O O Ag Zn Te Te Cd Cd Te Te Zn Zn Te Te Cd Cd Te Te Zn Zn Te Te Cd Cd Te Te Zn Zn Te Te Cd Cd Te Te Zn Zn Te Te Cd Cd Te Te Zn Zn Te Te Cd Cd Te Te Zn Zn Te Te Cd Cd Te Te Zn Zn Te Te Cd Cd Te Te Zn", "substrate_atoms": 128, "positions_from_the_learned_potential_A": [[2.97, 5.97, 7.58], [2.2, 4.0, 7.67], [-1.96, 8.13, 7.73], [1.96, 9.79, 7.74], [3.77, 7.93, 7.67], [-0.01, 10.33, 8.67], [0.01, 7.54, 8.66], [-2.92, 8.98, 8.53], [0.11, 4.35, 8.63], [-0.11, 1.56, 8.63], [2.92, 8.94, 8.54], [-2.1, 9.85, 9.56], [2.02, 2.11, 9.31], [-2.01, 3.83, 9.31], [2.1, 8.08, 9.58], [2.99, 5.97, 10.39], [-2.99, 5.97, 10.01], [0.89, 5.08, 10.77], [-0.94, 6.82, 10.77], [-5.04, 5.12, 10.78], [5.09, 6.86, 10.77], [-1.57, 8.96, 11.65], [1.49, 2.96, 11.56], [-5.95, 5.99, 11.67], [-1.59, 3.01, 11.56], [1.47, 8.96, 11.66], [-0.04, 5.95, 11.66], [-0.85, 11.07, 12.56], [0.9, 0.95, 12.55], [-0.91, 5.02, 12.55], [0.84, 6.85, 12.56], [2.99, 5.98, 13.16], [-2.99, 5.98, 13.16], [2.1, 3.88, 13.76], [-2.1, 8.08, 13.76], [-3.88, 3.88, 13.76], [-2.1, 2.1, 13.76], [-0.0, 10.47, 14.66], [0.0, 7.48, 14.66], [2.99, 2.99, 14.66], [-0.0, 4.49, 14.66], [0.0, 1.5, 14.66], [-2.99, 2.99, 14.66], [3.88, 3.88, 15.55], [-3.88, 8.08, 15.55], [-2.1, 3.88, 15.55], [2.1, 8.08, 15.55], [2.99, 5.98, 16.15], [-2.99, 5.98, 16.15], [0.89, 5.09, 16.76], [-0.89, 6.88, 16.76], [-5.09, 5.09, 16.76], [-0.89, 0.89, 16.76], [-1.5, 8.97, 17.65], [1.5, 2.99, 17.65], [0.0, 0.0, 17.65], [-1.5, 2.99, 17.65], [1.5, 8.97, 17.65], [0.0, 5.98, 17.65], [5.09, 5.09, 18.54], [0.89, 0.89, 18.54], [-0.89, 5.09, 18.54], [0.89, 6.88, 18.54], [2.99, 5.98, 19.14], [-2.99, 5.98, 19.14], [2.1, 3.88, 19.75], [-2.1, 8.08, 19.75], [-3.88, 3.88, 19.75], [-2.1, 2.1, 19.75], [-0.0, 10.47, 20.64], [0.0, 7.48, 20.64], [2.99, 2.99, 20.64], [-0.0, 4.49, 20.64], [0.0, 1.5, 20.64], [-2.99, 2.99, 20.64], [3.88, 3.88, 21.53], [-3.88, 8.08, 21.53], [-2.1, 3.88, 21.53], [2.1, 8.08, 21.53], [2.99, 5.98, 22.14], [-2.99, 5.98, 22.14], [0.89, 5.09, 22.74], [-0.89, 6.88, 22.74], [-5.09, 5.09, 22.74], [-0.89, 0.89, 22.74], [-1.5, 8.97, 23.63], [1.5, 2.99, 23.63], [0.0, 0.0, 23.63], [-1.5, 2.99, 23.63], [1.5, 8.97, 23.63], [0.0, 5.98, 23.63], [5.09, 5.09, 24.52], [0.89, 0.89, 24.52], [-0.89, 5.09, 24.52], [0.89, 6.88, 24.52], [2.99, 5.98, 25.13], [-2.99, 5.98, 25.13], [2.18, 3.89, 25.79], [-2.09, 8.04, 25.83], [-3.81, 3.9, 25.8], [3.89, 8.06, 25.82], [-0.03, 10.84, 26.55], [0.07, 7.96, 26.54], [-2.96, 8.97, 26.73], [-0.01, 4.86, 26.54], [0.07, 1.98, 26.53], [-2.97, 2.99, 26.73], [-2.05, 9.8, 27.66], [2.08, 2.13, 27.63], [-2.05, 3.83, 27.67], [2.08, 8.11, 27.62], [3.11, 6.0, 28.04], [-2.92, 6.0, 27.95], [0.97, 5.07, 28.53], [-0.82, 6.93, 28.57], [0.93, 11.0, 28.56], [-0.76, 0.98, 28.57], [-1.53, 8.88, 29.9], [1.57, 3.08, 29.89], [-5.92, 5.97, 29.41], [-1.58, 2.84, 29.84], [1.54, 9.07, 29.97], [0.09, 6.01, 29.38], [5.11, 5.12, 30.31], [-4.99, 6.77, 30.38], [-0.77, 5.1, 30.33], [0.99, 6.85, 30.34], [-2.97, 5.5, 30.79], [2.95, 8.99, 56.42], [1.23, 7.27, 56.41], [4.67, 4.73, 56.4], [-3.04, 6.0, 54.54], [-0.05, 8.99, 54.55], [-1.54, 7.5, 52.71], [1.46, 10.47, 52.71], [2.95, 8.99, 51.18], [-0.04, 6.0, 51.18], [1.45, 7.49, 49.64], [4.45, 4.5, 49.64], [-3.03, 6.0, 47.82], [-0.04, 8.99, 47.82], [-1.54, 7.49, 46.0], [1.45, 10.48, 46.0], [2.95, 8.99, 44.46], [-0.04, 6.0, 44.46], [1.45, 7.49, 42.92], [4.45, 4.5, 42.92], [-3.03, 6.0, 41.1], [-0.04, 8.99, 41.1], [-1.54, 7.49, 39.29], [1.45, 10.48, 39.29], [2.95, 8.99, 37.74], [-0.04, 6.0, 37.74], [1.47, 7.45, 36.22], [4.37, 4.59, 36.22], [-3.06, 5.94, 34.38], [-0.24, 8.86, 34.58], [-1.7, 7.62, 32.54], [1.49, 10.14, 32.73], [0.19, 6.0, 32.02], [2.95, 3.01, 56.42], [1.23, 1.29, 56.41], [-1.31, 4.73, 56.4], [2.94, 6.0, 54.54], [-0.05, 3.0, 54.55], [4.44, 7.5, 52.71], [1.46, 4.49, 52.71], [2.95, 3.0, 51.18], [5.94, 6.0, 51.18], [1.45, 1.51, 49.64], [-1.54, 4.5, 49.64], [2.95, 6.0, 47.82], [-0.04, 3.0, 47.82], [4.45, 7.49, 46.0], [1.45, 4.5, 46.0], [2.95, 3.0, 44.46], [5.94, 6.0, 44.46], [1.45, 1.51, 42.92], [-1.54, 4.5, 42.92], [2.95, 6.0, 41.1], [-0.04, 3.0, 41.1], [4.45, 7.49, 39.29], [1.45, 4.5, 39.29], [2.95, 3.0, 37.74], [5.94, 6.0, 37.74], [1.46, 1.49, 36.21], [-1.51, 4.49, 36.21], [2.96, 6.07, 34.26], [0.01, 3.02, 34.37], [-1.75, 1.88, 32.52], [1.82, 4.15, 32.56], [5.82, 5.96, 32.03]], "relaxed_positions_A": [[2.97, 5.97, 7.58], [2.2, 4.0, 7.67], [-1.96, 8.13, 7.73], [1.96, 9.79, 7.74], [3.77, 7.93, 7.67], [-0.01, 10.33, 8.67], [0.01, 7.54, 8.66], [-2.92, 8.98, 8.53], [0.11, 4.35, 8.63], [-0.11, 1.56, 8.63], [2.92, 8.94, 8.54], [-2.1, 9.85, 9.56], [2.02, 2.11, 9.31], [-2.01, 3.83, 9.31], [2.1, 8.08, 9.58], [2.99, 5.97, 10.39], [-2.99, 5.97, 10.01], [0.89, 5.08, 10.77], [-0.94, 6.82, 10.77], [-5.04, 5.12, 10.78], [5.09, 6.86, 10.77], [-1.57, 8.96, 11.65], [1.49, 2.96, 11.56], [-5.95, 5.99, 11.67], [-1.59, 3.01, 11.56], [1.47, 8.96, 11.66], [-0.04, 5.95, 11.66], [-0.85, 11.07, 12.56], [0.9, 0.95, 12.55], [-0.91, 5.02, 12.55], [0.84, 6.85, 12.56], [2.99, 5.98, 13.16], [-2.99, 5.98, 13.16], [2.1, 3.88, 13.76], [-2.1, 8.08, 13.76], [-3.88, 3.88, 13.76], [-2.1, 2.1, 13.76], [0.0, 10.47, 14.66], [0.0, 7.48, 14.66], [2.99, 2.99, 14.66], [0.0, 4.49, 14.66], [0.0, 1.5, 14.66], [-2.99, 2.99, 14.66], [3.88, 3.88, 15.55], [-3.88, 8.08, 15.55], [-2.1, 3.88, 15.55], [2.1, 8.08, 15.55], [2.99, 5.98, 16.15], [-2.99, 5.98, 16.15], [0.89, 5.09, 16.76], [-0.89, 6.88, 16.76], [-5.09, 5.09, 16.76], [-0.89, 0.89, 16.76], [-1.5, 8.97, 17.65], [1.5, 2.99, 17.65], [0.0, 0.0, 17.65], [-1.5, 2.99, 17.65], [1.5, 8.97, 17.65], [0.0, 5.98, 17.65], [5.09, 5.09, 18.54], [0.89, 0.89, 18.54], [-0.89, 5.09, 18.54], [0.89, 6.88, 18.54], [2.99, 5.98, 19.14], [-2.99, 5.98, 19.14], [2.1, 3.88, 19.75], [-2.1, 8.08, 19.75], [-3.88, 3.88, 19.75], [-2.1, 2.1, 19.75], [0.0, 10.47, 20.64], [0.0, 7.48, 20.64], [2.99, 2.99, 20.64], [0.0, 4.49, 20.64], [0.0, 1.5, 20.64], [-2.99, 2.99, 20.64], [3.88, 3.88, 21.53], [-3.88, 8.08, 21.53], [-2.1, 3.88, 21.53], [2.1, 8.08, 21.53], [2.99, 5.98, 22.14], [-2.99, 5.98, 22.14], [0.89, 5.09, 22.74], [-0.89, 6.88, 22.74], [-5.09, 5.09, 22.74], [-0.89, 0.89, 22.74], [-1.5, 8.97, 23.63], [1.5, 2.99, 23.63], [0.0, 0.0, 23.63], [-1.5, 2.99, 23.63], [1.5, 8.97, 23.63], [0.0, 5.98, 23.63], [5.09, 5.09, 24.52], [0.89, 0.89, 24.52], [-0.89, 5.09, 24.52], [0.89, 6.88, 24.52], [2.99, 5.98, 25.13], [-2.99, 5.98, 25.13], [2.17, 3.89, 25.78], [-2.1, 8.05, 25.81], [-3.82, 3.91, 25.79], [3.88, 8.07, 25.8], [-0.05, 10.75, 26.56], [0.06, 7.86, 26.54], [-2.96, 8.98, 26.72], [-0.04, 4.78, 26.55], [0.07, 1.89, 26.51], [-2.98, 3.0, 26.72], [-2.05, 9.81, 27.65], [2.08, 2.14, 27.62], [-2.06, 3.83, 27.66], [2.07, 8.11, 27.6], [3.11, 6.01, 28.08], [-2.92, 6.0, 27.96], [0.95, 5.1, 28.51], [-0.84, 6.96, 28.6], [0.93, 11.0, 28.56], [-0.76, 0.98, 28.56], [-1.52, 8.9, 29.91], [1.55, 3.08, 29.84], [-5.93, 5.98, 29.41], [-1.57, 2.86, 29.82], [1.55, 9.06, 29.94], [0.09, 6.03, 29.39], [5.09, 5.15, 30.31], [-5.0, 6.78, 30.39], [-0.77, 5.11, 30.33], [0.99, 6.86, 30.34], [-2.97, 5.47, 30.78], [2.96, 8.99, 56.43], [1.24, 7.27, 56.42], [4.67, 4.73, 56.41], [-3.04, 5.99, 54.55], [-0.04, 8.98, 54.55], [-1.54, 7.49, 52.72], [1.46, 10.47, 52.72], [2.96, 8.98, 51.19], [-0.04, 5.99, 51.19], [1.46, 7.49, 49.65], [4.45, 4.49, 49.65], [-3.03, 5.99, 47.83], [-0.04, 8.98, 47.83], [-1.53, 7.49, 46.01], [1.46, 10.48, 46.01], [2.96, 8.98, 44.47], [-0.04, 5.99, 44.47], [1.46, 7.49, 42.93], [4.45, 4.49, 42.93], [-3.03, 5.99, 41.11], [-0.04, 8.98, 41.11], [-1.53, 7.49, 39.29], [1.46, 10.48, 39.29], [2.96, 8.98, 37.75], [-0.04, 5.99, 37.75], [1.49, 7.43, 36.21], [4.38, 4.58, 36.22], [-3.06, 5.94, 34.39], [-0.22, 8.85, 34.58], [-1.68, 7.61, 32.55], [1.45, 10.19, 32.72], [0.21, 6.0, 32.04], [2.96, 3.01, 56.43], [1.24, 1.29, 56.42], [-1.31, 4.73, 56.41], [2.95, 5.99, 54.55], [-0.04, 3.0, 54.55], [4.44, 7.49, 52.72], [1.46, 4.49, 52.72], [2.96, 3.0, 51.19], [5.95, 5.99, 51.19], [1.46, 1.5, 49.65], [-1.53, 4.49, 49.65], [2.96, 5.99, 47.83], [-0.04, 3.0, 47.83], [4.45, 7.49, 46.01], [1.46, 4.49, 46.01], [2.96, 3.0, 44.47], [5.95, 5.99, 44.47], [1.46, 1.5, 42.93], [-1.53, 4.49, 42.93], [2.96, 5.99, 41.11], [-0.04, 3.0, 41.11], [4.45, 7.49, 39.29], [1.46, 4.49, 39.29], [2.96, 3.0, 37.75], [5.95, 5.99, 37.75], [1.45, 1.49, 36.2], [-1.5, 4.49, 36.2], [2.97, 6.04, 34.25], [0.02, 3.03, 34.34], [-1.79, 1.9, 32.5], [1.83, 4.14, 32.52], [5.79, 5.99, 32.04]], "largest_force_eV_per_A": 0.026}, "notes_on_the_results": {"warnings": ["Ag₃PO₄'s bare levels, and so the dipole, are those of its partly filled plane, and may be far from a real surface's. So may the line-up, where the crystals hardly bond.", "CdZnTe₂'s bare levels, and so the dipole, are those of its partly filled plane, and may be far from a real surface's. So may the line-up, where the crystals hardly bond.", "Alone, the slab of Ag₃PO₄ has rearranged, moving an atom of O by 1.3 Å. Its bare levels are that slab's, and the work is measured against it.", "Alone, the slab of CdZnTe₂ has rearranged, moving an atom of Zn by 1.5 Å, much as in the joined cell. Its bare levels are that slab's, and the work is measured against it.", "Another arrangement ties with the reported one, so its values could have come first.", "A pair of endings that didn't go on to DFT is about as low in the potential, and the standard errors don't allow for it."], "why_null": "Values of other_endings that aren't known to be sound are left out."}, "run_times": ["structure search with the learned potential PET-MAD and D3 (192 atoms): 661 s on 16 vCPUs (AMD EPYC).", "r²SCAN+rVV10 potentials and edges of a bulk crystal in our DFT code, 2 runs (4 to 16 atoms): 5 to 12 s each on 16 vCPUs (AMD EPYC, Intel Xeon).", "HSE06 band edges of a bulk crystal in our DFT code, 2 runs (4 to 16 atoms): 8 to 15 s each on 16 vCPUs (AMD EPYC).", "r²SCAN+rVV10 relaxation of a slab in our DFT code, 3 runs (64 to 192 atoms): 87 to 636 s each on 16 vCPUs (Intel Xeon).", "r²SCAN+rVV10 single point of a slab in our DFT code (192 atoms): 663 s on 60 vCPUs (Intel Xeon).", "r²SCAN+rVV10 single point of a slab in our DFT code, 2 runs (64 to 128 atoms): 145 to 200 s each on 16 vCPUs (Intel Xeon).", "structure search with the learned potential PET-MAD and D3 (192 atoms): 789 s on 16 vCPUs (AMD EPYC).", "r²SCAN+rVV10 single point of a slab in our DFT code, 3 runs (192 atoms): 312 to 410 s each on 32 vCPUs (Intel Xeon).", "r²SCAN+rVV10 single point of a slab in our DFT code, 4 runs (64 to 128 atoms): 102 to 483 s each on 16 vCPUs (Intel Xeon).", "potentials and band edges of a bulk crystal in our DFT code, in r²SCAN+rVV10, 2 runs (4 to 16 atoms): 3 to 8 s each on 16 vCPUs (AMD EPYC, Intel Xeon).", "r²SCAN+rVV10 relaxation of a slab in our DFT code, 2 runs (192 atoms): 201 to 604 s each on 32 vCPUs (AMD EPYC, Intel Xeon).", "r²SCAN+rVV10 relaxation of a slab in our DFT code, 2 runs (64 atoms): 112 to 202 s each on 16 vCPUs (Intel Xeon).", "energies of bare slabs, with their faces cut and relaxed, in the learned potential PET-MAD with D3, 2 runs (64 atoms): 20 to 22 s each on 4 vCPUs (AMD EPYC).", "HSE06 band edges of Ag₃PO₄, at listed points and over the zone, in our DFT code (16 atoms): 20 s on 16 vCPUs (AMD EPYC).", "HSE06 band edges of CdZnTe₂, at listed points and over the zone, in our DFT code (4 atoms): 14 s on 16 vCPUs (Intel Xeon)."]}